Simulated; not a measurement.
{"reaction": "YCl3 + Si2H6 → YHCl2 + SiH3SiH2Cl", "what": "Exchange of ligands in the gas: Cl on Y changes places with H on the Si of Si2H6.", "about": "One reaction of two uncharged molecules in the gas. The first is a precursor for atomic layer or chemical vapour deposition, a fragment of one or the product of its earlier exchanges, and the other a co-reactant, etchant, by-product or radical that it may meet. Such reactions run where doses overlap, and are only analogues of those on a surface. The reaction was listed by rule, so the same pair may react faster in another way, and its molecules may never have been made. Each is taken as a monomer, though some, such as BH3 and many of Al's, dimerise. Formulas show which atoms are joined, and no multiple bonds.", "method": {"program": "PySCF 2.15.1, in Gaussian basis sets with density fitting. Elements beyond Kr have scalar-relativistic core potentials, and lighter ones no relativity.", "search": "The learned potential OrbMol-v2 searched each molecule's shapes, conformers and spins. It sought the path from random guesses with the bonds half made, and by drawing the free molecules together, and followed each saddle down on both sides. Isomers of one complex are taken to interconvert freely.", "structures": "The lowest few forms of each molecule and the lowest path's saddles were relaxed in ωB97X-D3(BJ), in def2-TZVP with def2-SVP on C and H. So were that path's intermediates, and the reactants' complex and the deepest one where the potential binds them by over 34 kJ/mol, in one whole spin. That functional also gave the harmonic vibrations (by finite differences), the dipoles, the Mayer bond orders and the Hirshfeld charges, whose free atoms are spherical, spin-restricted Hartree–Fock ones.", "energies": "Single points on those structures in def2-TZVPD, with no counterpoise correction. ωB97M-V is the main method, and each molecule has the spin that is lowest in it. Open shells are unrestricted, and so is a singlet saddle, pair's complex or molecule with a partly filled d shell, where ωB97X-D3(BJ) finds that lower. Those states were tested for stability only in that functional, from which the others start. The d⁰ molecules of Cr, Ru and Os were tested too, unless a doubt says otherwise, but are taken as open shells only where all four functionals prefer that by 8 kJ/mol or more, since exact exchange favours it. Other singlet molecules are restricted and untested. r²SCAN has no exact exchange, and usually puts barriers too low. Spin–orbit coupling is left out, but for the levels of free O, OH and halogen atoms, which are from separate first-order PBE0 runs in our DFT code.", "CCSD(T)": "On restricted Hartree–Fock orbitals with a frozen core, in def2-TZVPP, plus MP2's change on going to def2-QZVPP. It isn't extrapolated to a complete basis. Transition metals' outer s and p shells, and the d shells of Ga to Br and In to I, are correlated in these valence bases with no counterpoise correction, which overbinds their saddles and complexes (by up to 26 kJ/mol, or 39%, in a few tests in MP2).", "thermal_terms": "Ideal gases at 1 bar, of rigid rotors with unscaled harmonic vibrations, each in one conformer. The entropy of modes under about 100 cm⁻¹ is damped by Grimme's formula. All the methods share these terms.", "rates": "Transition-state theory from the free reactants over each saddle, with Eckart's tunnelling. That is in series with their meeting, as hard spheres 5 Å across, and with the products' parting, by detailed balance with such a meeting (or for a single product, with its falling apart at kT/h). They're forward rates, in the limit of high pressure, with any complex in a steady state. An error of 10 kJ/mol changes one eightfold at 300 °C. The shared entropies' error can be tenfold too, and isn't in the spread."}, "known_errors": ["Against measurements on small molecules, ωB97M-V missed three of our five marks. Its reaction enthalpies are off by 7 kJ/mol on average (8%) in 27 cases with no transition metal, which passed, and by 20 (24%) in 14 with one, which missed. Its 16 rates of abstraction are off threefold on average, which passed. Its 12 other rates are off twentyfold, and their changes between like cases by 106%, which missed. The worst are its only two of transition metals: Ti(NMe2)4 with NH3 is ten million times too slow, for no known reason, and Fe(CO)4 with H2, which changes spin, 20,000 times too fast. Its 20 activation energies are off by 7 kJ/mol (42%), which missed. In that order CCSD(T), which lacks that Ti case, is off by 6%, 16%, elevenfold, eightfold and 21%. Four more cases have no calculated rate. Nearly all the rates are of silanes and germanes, and none is of Mo, W, Ru, Rh or Ir, nor of an exchange between centres, a silylation, an addition to an oxo or a transfer of O.", "In 47 random cases with a rate, most of them small, a separate search from other random starts gave one over ten times higher in 1 (2%), by 300,000 times, and over ten times lower in 2.", "DFT refines only the potential's lowest saddle for a stage, unless that fails. "], "molecules": {"YCl3": {"spin": "singlet", "reacting_bonds": ["Y–Cl 2.43 Å, order 1.02"], "charges_e": ["Y +0.87"], "dipole_D": 0.06, "symmetry_number": 6}, "Si2H6": {"spin": "singlet", "reacting_bonds": ["Si–H 1.49 Å, order 0.95"], "charges_e": ["Si +0.20"], "dipole_D": 0.0, "symmetry_number": 6}, "YHCl2": {"spin": "singlet", "reacting_bonds": ["Y–H 1.97 Å, order 0.95"], "charges_e": ["Y +0.86"], "dipole_D": 0.45, "symmetry_number": 2}, "SiH3SiH2Cl": {"spin": "singlet", "reacting_bonds": ["Si–Cl 2.06 Å, order 1.11"], "charges_e": ["Si +0.25"], "dipole_D": 1.44, "symmetry_number": 1}}, "reaction_enthalpy_at_298_K_kJ_mol": {"ωB97M-V": 142.3, "PW6B95-D3(BJ)": 147.9, "PBE0-D3(BJ)": 146.7, "r²SCAN-D4": 151.6, "CCSD(T)": 150.6, "range": "9.3 kJ/mol, 6% of their mean size", "signs": "agree"}, "of_which_zero_point_kJ_mol": -5.4, "reaction_entropy_at_298_K_J_mol_K": 28.5, "ωB97M-V_reaction_free_energy_at_1_bar_kJ_mol": {"100 °C": 131.4, "200 °C": 128.2, "300 °C": 124.8, "400 °C": 121.3}, "paths": [{"whole_spin": "singlet", "tries": 64, "path": "The lowest found. A lower one may exist.", "stages": [{"no_barrier": "On the potential the free products can fall together into the reactants' complex with no barrier. ωB97X-D3(BJ) single points at 19 places on that approach, from +1 to -224 kJ/mol over those molecules in their lowest spins, show none over 4 kJ/mol, though one between two of them wouldn't show, and that functional and basis tend to bind more than ωB97M-V does."}], "lowest_complexes_found": [{"what": "the reactants' complex", "enthalpy_over_the_free_reactants_at_298_K_kJ_mol": {"ωB97M-V": -47.4, "PW6B95-D3(BJ)": -51.5, "PBE0-D3(BJ)": -49.4, "r²SCAN-D4": -46.7, "range": "4.8 kJ/mol, 10% of their mean size", "signs": "agree"}, "entropy_at_298_K_J_mol_K": -146.3, "parting": ["Y–Cl 2.46 Å, order 0.92", "Si–H 1.51 Å, order 0.81"], "forming": ["Y–H 2.41 Å, order 0.13", "Si–Cl 3.42 Å, order 0.04"], "other_bonds_between_the_two": ["Y–Si 3.05 Å, order 0.22", "Y–H 2.42 Å, order 0.13"], "charge_on_the_first_reactants_atoms_e": -0.2}]}], "rates": {"no_saddle": "The methods enter only by the reaction's free energy, so their agreement says nothing of the rate's error.", "°C": [100, 200, 300, 400], "log10_rate_constant_cm3_per_molecule_and_s": {"ωB97M-V": [-27.9, -23.6, -20.8, -18.8], "PW6B95-D3(BJ)": [-28.7, -24.3, -21.3, -19.3], "PBE0-D3(BJ)": [-28.6, -24.1, -21.2, -19.2], "r²SCAN-D4": [-29.2, -24.7, -21.7, -19.6], "CCSD(T)": [-29.1, -24.6, -21.6, -19.5], "range": [1.3, 1.1, 0.9, 0.8]}, "ωB97M-V_log10_chance_per_collision": [-18.5, -14.2, -11.4, -9.5], "ωB97M-V_limited_at_300_°C_by": "the products' parting, so this is only a ceiling, and the need to line up can make the real rate far lower"}, "run_times": ["search over shapes, conformers and spins, with the learned potential OrbMol-v2, 4 runs (4 to 8 atoms): 12 to 16 s each on 4 vCPUs (AMD EPYC, Intel Xeon).", "ωB97X-D3(BJ) relaxations and vibrations, and single points in four functionals, in PySCF (4 atoms): 78 s on 8 vCPUs (AMD EPYC).", "ωB97X-D3(BJ) relaxations and vibrations, and single points in four functionals, in PySCF, 3 runs (4 to 8 atoms): 60 to 114 s each on 4 vCPUs (AMD EPYC, Intel Xeon).", "search for a reaction's path, with the learned potential OrbMol-v2 (12 atoms): 215 s on 16 vCPUs (AMD EPYC).", "ωB97X-D3(BJ) single points along a path, in PySCF (12 atoms): 163 s on 8 vCPUs (AMD EPYC).", "ωB97X-D3(BJ) relaxation of a complex, its vibrations, and single points in four functionals, in PySCF (12 atoms): 707 s on 8 vCPUs (AMD EPYC).", "CCSD(T) in a triple-zeta basis, and MP2 in that and a quadruple-zeta one, in PySCF (4 atoms): 117 s on 8 vCPUs (AMD EPYC).", "CCSD(T) in a triple-zeta basis, and MP2 in that and a quadruple-zeta one, in PySCF, 3 runs (4 to 8 atoms): 59 to 179 s each on 4 vCPUs (AMD EPYC)."]}